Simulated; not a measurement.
{"series": "On oxides, CCl₄ hands one Cl to a metal atom, while the rest of it bonds to an O atom", "what_changes": "the surface", "about": "These values are gathered from the members' own records, and the series may have further members that aren't given here. A pair of members is compared in the methods that have both. The methods disagree on it if two put it in opposite orders, each by more than any stated margin, and it's otherwise too close to tell if one is within that margin. Signs are counted likewise. A percentage is null where the mean size is within the margin. Agreement between methods doesn't show that they're right.", "quantities": [{"quantity": "the barrier from the lowest earlier minimum on the surface to the saddle, in eV", "methods_and_checks": [{"for": ["amorphous SiO₂ with 1.4 free OH per nm²"], "about": "A model of a step in thermal atomic layer etching. Materials and reagents are varied systematically, so this pair needn't be a known or workable etch. A star marks what is bound to the surface. Each gas is the one written molecule, though some would condense or form dimers, as those of Al and Ga do strongly. Plane-wave PAW DFT on slabs in the DFT code, with no zero-point terms. A learned potential proposed the structures, r²SCAN+rVV10 converged them, and any other method is a single point on those. This sort of step hasn't been checked against measurements on surfaces. RPBE has no dispersion term, so can put a state that dispersion binds, as it does a large adsorbed molecule, far too high. The methods' agreement is therefore also counted without it. A value “on a cluster” is a hybrid's on the slab, corrected to the named method on a cluster that is cut from it, and so isn't independent of that hybrid's. A search with twice the effort and another seed led DFT to a highest saddle or a product over 0.1 eV lower in 8 of 28 repeated cases (by up to 1.19 eV), and to another sort of outcome in 3. On bare oxides alone, it found a lower one in 4 of 7. Products in which the halogen has also taken the site of one of the surface's O weren't sought, so the series leave out the few that turned up. "}, {"for": ["bare CaO(100)", "bare MgO(100)", "bare NiO(100)", "bare amorphous Al₂O₃", "bare amorphous HfO₂", "bare anatase TiO₂(101)", "bare bixbyite In₂O₃(111)", "bare bixbyite Sc₂O₃(111)", "bare bixbyite Y₂O₃(111)", "bare monoclinic HfO₂(-111)", "bare monoclinic WO₃(001)", "bare monoclinic ZrO₂(-111)", "bare rutile SnO₂(110)", "bare rutile TiO₂(110)", "bare wurtzite ZnO(10-10)", "bare α-Al₂O₃(0001)", "bare α-MoO₃(010)", "bare β-Ga₂O₃(010)"], "about": "A model of a step in thermal atomic layer etching. Materials and reagents are varied systematically, so this pair needn't be a known or workable etch. A star marks what is bound to the surface. Each gas is the one written molecule, though some would condense or form dimers, as those of Al and Ga do strongly. Plane-wave PAW DFT on slabs in the DFT code, with no zero-point terms. A learned potential proposed the structures, r²SCAN+rVV10 converged them, and any other method is a single point on those. This sort of step hasn't been checked against measurements on surfaces. RPBE has no dispersion term, so can put a state that dispersion binds, as it does a large adsorbed molecule, far too high. The methods' agreement is therefore also counted without it. A search with twice the effort and another seed led DFT to a highest saddle or a product over 0.1 eV lower in 8 of 28 repeated cases (by up to 1.19 eV), and to another sort of outcome in 3. On bare oxides alone, it found a lower one in 4 of 7. Products in which the halogen has also taken the site of one of the surface's O weren't sought, so the series leave out the few that turned up. "}], "members": [{"member": "amorphous SiO₂ with 1.4 free OH per nm²", "note": "O* + CCl₄ → O–CCl₃* + Cl*. C goes to a bridging O of the same Si atom. The reacting Si is in a strained three-membered ring, so it's probably more reactive than most of a silica surface. It's on the prepared surface, which can rebuild to a lower form. Its path's highest saddle is another motion's."}, {"member": "bare CaO(100)", "note": "O* + CCl₄ → O–CCl₃* + Cl*. C goes to a bridging O of the same Ca atom. No path was found."}, {"member": "bare MgO(100)", "note": "O* + CCl₄ → O–CCl₃* + Cl*. C goes to a bridging O of the same Mg atom. On its way CCl₃ is held as a cation, with a Bader charge of +0.4. The ligand lands beside the reacting atom. The gap all but closes on the way. Its path's highest saddle is another motion's."}, {"member": "bare NiO(100)", "note": "No reliable value was found."}, {"member": "bare amorphous Al₂O₃", "note": "O* + CCl₄ → O–CCl₃* + Cl*. C goes to a bridging O of the same Al atom. On its way CCl₃ is held as a cation, with a Bader charge of +0.7. Its own record lists a doubt. ", "r²SCAN+rVV10": 0.5, "HSE06-D3(BJ)": 0.74, "rev-vdW-DF2": 0.46, "RPBE": 0.31}, {"member": "bare amorphous HfO₂", "note": "O* + CCl₄ → O–CCl₃* + Cl*. C goes to a bridging O of the same Hf atom. On its way CCl₃ is held as a cation, with a Bader charge of +0.6. Its own record lists a doubt.", "r²SCAN+rVV10": 0.64, "HSE06-D3(BJ)": 0.86, "rev-vdW-DF2": 0.62, "RPBE": 0.78}, {"member": "bare anatase TiO₂(101)", "note": "O* + CCl₄ → O–CCl₃* + Cl*. C goes to a bridging O of the same Ti atom. On its way CCl₃ is held as a cation, with a Bader charge of +0.7. Its path's highest saddle is another motion's."}, {"member": "bare bixbyite In₂O₃(111)", "note": "O* + CCl₄ → O–CCl₃* + Cl*. C goes to a bridging O of the same In atom. The ligand lands beside the reacting atom. Its own record lists a doubt.", "r²SCAN+rVV10": 0.64, "HSE06-D3(BJ)": 0.89, "rev-vdW-DF2": 0.55, "RPBE": 0.47}, {"member": "bare bixbyite Sc₂O₃(111)", "note": "O* + CCl₄ → O–CCl₃* + Cl*. C goes to a bridging O of the same Sc atom. The ligand lands beside the reacting atom. No path was found."}, {"member": "bare bixbyite Y₂O₃(111)", "note": "O* + CCl₄ → O–CCl₃* + Cl*. C goes to a bridging O of the same Y atom. On its way CCl₃ is held as a cation, with a Bader charge of +0.5. The ligand lands beside the reacting atom. Its own record lists a doubt.", "r²SCAN+rVV10": 0.53, "HSE06-D3(BJ)": 0.76, "rev-vdW-DF2": 0.46, "RPBE": 0.35}, {"member": "bare monoclinic HfO₂(-111)", "note": "O* + CCl₄ → O–CCl₃* + Cl*. C goes to a bridging O of the same Hf atom. On its way CCl₃ is held as a cation, with a Bader charge of +0.6. The ligand lands beside the reacting atom. Its barrier is a neighbouring atom's."}, {"member": "bare monoclinic WO₃(001)", "note": "O* + CCl₄ → O–CCl₃* + Cl*. C goes to a terminal O that isn't bonded to that W atom. On its way CCl₃ is held as a cation, with a Bader charge of +0.8. Its path's highest saddle is another motion's."}, {"member": "bare monoclinic ZrO₂(-111)", "note": "O* + CCl₄ → O–CCl₃* + Cl*. C goes to a bridging O of the same Zr atom. On its way CCl₃ is held as a cation, with a Bader charge of +0.6. The ligand lands beside the reacting atom. Its barrier is a neighbouring atom's."}, {"member": "bare rutile SnO₂(110)", "note": "O* + CCl₄ → O–CCl₃* + Cl*. C goes to a bridging O that isn't bonded to that Sn atom. On its way CCl₃ is held as a cation, with a Bader charge of +0.8. Other bonds have also changed by the path's end. Its path's highest saddle is another motion's."}, {"member": "bare rutile TiO₂(110)", "note": "O* + CCl₄ → O–CCl₃* + Cl*. C goes to a bridging O that isn't bonded to that Ti atom. Other bonds have also changed by the path's end. Its path's highest saddle is another motion's."}, {"member": "bare wurtzite ZnO(10-10)", "note": "O* + CCl₄ → O–CCl₃* + Cl*. C goes to a bridging O of the same Zn atom. Other bonds have also changed by the path's end. Its own record lists a doubt.", "r²SCAN+rVV10": 0.8, "HSE06-D3(BJ)": 1.11, "rev-vdW-DF2": 0.74, "RPBE": 0.75}, {"member": "bare α-Al₂O₃(0001)", "note": "O* + CCl₄ → O–CCl₃* + Cl*. C goes to a bridging O that isn't bonded to that Al atom. On its way CCl₃ is held as a cation, with a Bader charge of +0.8. Other bonds have also changed by the path's end. Its path's highest saddle is another motion's."}, {"member": "bare α-MoO₃(010)", "note": "O* + CCl₄ → O–CCl₃* + Cl*. C goes to a terminal O that isn't bonded to that Mo atom. No path was found."}, {"member": "bare β-Ga₂O₃(010)", "note": "O* + CCl₄ → O–CCl₃* + Cl*. C goes to a bridging O of the same Ga atom. On its way CCl₃ is held as a cation, with a Bader charge of +0.6. It's on the prepared surface, which can rebuild to a lower form. The gap all but closes on the way. Its own record lists a doubt.", "r²SCAN+rVV10": 0.43, "HSE06-D3(BJ)": 0.62, "rev-vdW-DF2": 0.39, "RPBE": 0.34}], "agreement": {"margin": 0.03, "all methods but RPBE": {"on_each_member's_sign": {"agree": 6, "disagree": 0}, "on_each_pair's_order": {"agree": 13, "disagree": 0, "too_close_to_tell": 2}}, "all methods": {"on_each_member's_sign": {"agree": 6, "disagree": 0}, "on_each_pair's_order": {"agree": 10, "disagree": 0, "too_close_to_tell": 5}}, "HSE06-D3(BJ) against r²SCAN+rVV10": {"on_each_member's_sign": {"agree": 6, "disagree": 0}, "on_each_pair's_order": {"agree": 13, "disagree": 0, "too_close_to_tell": 2}, "mean_difference": 0.24, "mean_absolute_difference_as_percent_of_the_mean_size": 40.7, "mean_absolute_difference_in_changes_between_members_as_percent_of_their_mean_size": 29.4}, "rev-vdW-DF2 against r²SCAN+rVV10": {"on_each_member's_sign": {"agree": 6, "disagree": 0}, "on_each_pair's_order": {"agree": 13, "disagree": 0, "too_close_to_tell": 2}, "mean_difference": -0.0533, "mean_absolute_difference_as_percent_of_the_mean_size": 9.0, "mean_absolute_difference_in_changes_between_members_as_percent_of_their_mean_size": 19.3}, "RPBE against r²SCAN+rVV10": {"on_each_member's_sign": {"agree": 6, "disagree": 0}, "on_each_pair's_order": {"agree": 10, "disagree": 0, "too_close_to_tell": 5}, "mean_difference": -0.09, "mean_absolute_difference_as_percent_of_the_mean_size": 23.2, "mean_absolute_difference_in_changes_between_members_as_percent_of_their_mean_size": 89.1}}}, {"quantity": "the largest rise on the whole way from the reactants to the products, any desorption included, in eV", "methods_and_checks": [{"for": ["amorphous SiO₂ with 1.4 free OH per nm²"], "about": "A model of a step in thermal atomic layer etching. Materials and reagents are varied systematically, so this pair needn't be a known or workable etch. A star marks what is bound to the surface. Each gas is the one written molecule, though some would condense or form dimers, as those of Al and Ga do strongly. Plane-wave PAW DFT on slabs in the DFT code, with no zero-point terms. A learned potential proposed the structures, r²SCAN+rVV10 converged them, and any other method is a single point on those. This sort of step hasn't been checked against measurements on surfaces. RPBE has no dispersion term, so can put a state that dispersion binds, as it does a large adsorbed molecule, far too high. The methods' agreement is therefore also counted without it. A value “on a cluster” is a hybrid's on the slab, corrected to the named method on a cluster that is cut from it, and so isn't independent of that hybrid's. A search with twice the effort and another seed led DFT to a highest saddle or a product over 0.1 eV lower in 8 of 28 repeated cases (by up to 1.19 eV), and to another sort of outcome in 3. On bare oxides alone, it found a lower one in 4 of 7. Products in which the halogen has also taken the site of one of the surface's O weren't sought, so the series leave out the few that turned up. "}, {"for": ["bare CaO(100)", "bare MgO(100)", "bare NiO(100)", "bare amorphous Al₂O₃", "bare amorphous HfO₂", "bare anatase TiO₂(101)", "bare bixbyite In₂O₃(111)", "bare bixbyite Sc₂O₃(111)", "bare bixbyite Y₂O₃(111)", "bare monoclinic HfO₂(-111)", "bare monoclinic WO₃(001)", "bare monoclinic ZrO₂(-111)", "bare rutile SnO₂(110)", "bare rutile TiO₂(110)", "bare wurtzite ZnO(10-10)", "bare α-Al₂O₃(0001)", "bare α-MoO₃(010)", "bare β-Ga₂O₃(010)"], "about": "A model of a step in thermal atomic layer etching. Materials and reagents are varied systematically, so this pair needn't be a known or workable etch. A star marks what is bound to the surface. Each gas is the one written molecule, though some would condense or form dimers, as those of Al and Ga do strongly. Plane-wave PAW DFT on slabs in the DFT code, with no zero-point terms. A learned potential proposed the structures, r²SCAN+rVV10 converged them, and any other method is a single point on those. This sort of step hasn't been checked against measurements on surfaces. RPBE has no dispersion term, so can put a state that dispersion binds, as it does a large adsorbed molecule, far too high. The methods' agreement is therefore also counted without it. A search with twice the effort and another seed led DFT to a highest saddle or a product over 0.1 eV lower in 8 of 28 repeated cases (by up to 1.19 eV), and to another sort of outcome in 3. On bare oxides alone, it found a lower one in 4 of 7. Products in which the halogen has also taken the site of one of the surface's O weren't sought, so the series leave out the few that turned up. "}], "members": [{"member": "amorphous SiO₂ with 1.4 free OH per nm²", "note": "O* + CCl₄ → O–CCl₃* + Cl*. C goes to a bridging O of the same Si atom. The reacting Si is in a strained three-membered ring, so it's probably more reactive than most of a silica surface. It's on the prepared surface, which can rebuild to a lower form. Its path's highest saddle is another motion's."}, {"member": "bare CaO(100)", "note": "O* + CCl₄ → O–CCl₃* + Cl*. C goes to a bridging O of the same Ca atom. No path was found."}, {"member": "bare MgO(100)", "note": "O* + CCl₄ → O–CCl₃* + Cl*. C goes to a bridging O of the same Mg atom. On its way CCl₃ is held as a cation, with a Bader charge of +0.4. The ligand lands beside the reacting atom. The gap all but closes on the way. Its path's highest saddle is another motion's."}, {"member": "bare NiO(100)", "note": "No reliable value was found."}, {"member": "bare amorphous Al₂O₃", "note": "O* + CCl₄ → O–CCl₃* + Cl*. C goes to a bridging O of the same Al atom. On its way CCl₃ is held as a cation, with a Bader charge of +0.7. Its own record lists a doubt. ", "r²SCAN+rVV10": 0.5, "HSE06-D3(BJ)": 0.74, "rev-vdW-DF2": 0.46, "RPBE": 0.63}, {"member": "bare amorphous HfO₂", "note": "O* + CCl₄ → O–CCl₃* + Cl*. C goes to a bridging O of the same Hf atom. On its way CCl₃ is held as a cation, with a Bader charge of +0.6. Its own record lists a doubt.", "r²SCAN+rVV10": 0.64, "HSE06-D3(BJ)": 0.86, "rev-vdW-DF2": 0.62, "RPBE": 1.15}, {"member": "bare anatase TiO₂(101)", "note": "O* + CCl₄ → O–CCl₃* + Cl*. C goes to a bridging O of the same Ti atom. On its way CCl₃ is held as a cation, with a Bader charge of +0.7. Its path's highest saddle is another motion's."}, {"member": "bare bixbyite In₂O₃(111)", "note": "O* + CCl₄ → O–CCl₃* + Cl*. C goes to a bridging O of the same In atom. The ligand lands beside the reacting atom. Its own record lists a doubt.", "r²SCAN+rVV10": 0.64, "HSE06-D3(BJ)": 0.89, "rev-vdW-DF2": 0.55, "RPBE": 0.75}, {"member": "bare bixbyite Sc₂O₃(111)", "note": "O* + CCl₄ → O–CCl₃* + Cl*. C goes to a bridging O of the same Sc atom. The ligand lands beside the reacting atom. No path was found."}, {"member": "bare bixbyite Y₂O₃(111)", "note": "O* + CCl₄ → O–CCl₃* + Cl*. C goes to a bridging O of the same Y atom. On its way CCl₃ is held as a cation, with a Bader charge of +0.5. The ligand lands beside the reacting atom. Its own record lists a doubt.", "r²SCAN+rVV10": 0.53, "HSE06-D3(BJ)": 0.76, "rev-vdW-DF2": 0.46, "RPBE": 0.41}, {"member": "bare monoclinic HfO₂(-111)", "note": "O* + CCl₄ → O–CCl₃* + Cl*. C goes to a bridging O of the same Hf atom. On its way CCl₃ is held as a cation, with a Bader charge of +0.6. The ligand lands beside the reacting atom. Its barrier is a neighbouring atom's."}, {"member": "bare monoclinic WO₃(001)", "note": "O* + CCl₄ → O–CCl₃* + Cl*. C goes to a terminal O that isn't bonded to that W atom. On its way CCl₃ is held as a cation, with a Bader charge of +0.8. Its path's highest saddle is another motion's."}, {"member": "bare monoclinic ZrO₂(-111)", "note": "O* + CCl₄ → O–CCl₃* + Cl*. C goes to a bridging O of the same Zr atom. On its way CCl₃ is held as a cation, with a Bader charge of +0.6. The ligand lands beside the reacting atom. Its barrier is a neighbouring atom's."}, {"member": "bare rutile SnO₂(110)", "note": "O* + CCl₄ → O–CCl₃* + Cl*. C goes to a bridging O that isn't bonded to that Sn atom. On its way CCl₃ is held as a cation, with a Bader charge of +0.8. Other bonds have also changed by the path's end. Its path's highest saddle is another motion's."}, {"member": "bare rutile TiO₂(110)", "note": "O* + CCl₄ → O–CCl₃* + Cl*. C goes to a bridging O that isn't bonded to that Ti atom. Other bonds have also changed by the path's end. Its path's highest saddle is another motion's."}, {"member": "bare wurtzite ZnO(10-10)", "note": "O* + CCl₄ → O–CCl₃* + Cl*. C goes to a bridging O of the same Zn atom. Other bonds have also changed by the path's end. Its own record lists a doubt.", "r²SCAN+rVV10": 0.8, "HSE06-D3(BJ)": 1.11, "rev-vdW-DF2": 0.74, "RPBE": 0.92}, {"member": "bare α-Al₂O₃(0001)", "note": "O* + CCl₄ → O–CCl₃* + Cl*. C goes to a bridging O that isn't bonded to that Al atom. On its way CCl₃ is held as a cation, with a Bader charge of +0.8. Other bonds have also changed by the path's end. Its path's highest saddle is another motion's."}, {"member": "bare α-MoO₃(010)", "note": "O* + CCl₄ → O–CCl₃* + Cl*. C goes to a terminal O that isn't bonded to that Mo atom. No path was found."}, {"member": "bare β-Ga₂O₃(010)", "note": "O* + CCl₄ → O–CCl₃* + Cl*. C goes to a bridging O of the same Ga atom. On its way CCl₃ is held as a cation, with a Bader charge of +0.6. It's on the prepared surface, which can rebuild to a lower form. The gap all but closes on the way. Its own record lists a doubt.", "r²SCAN+rVV10": 0.43, "HSE06-D3(BJ)": 0.62, "rev-vdW-DF2": 0.39, "RPBE": 0.61}], "agreement": {"margin": 0.03, "all methods but RPBE": {"on_each_member's_sign": {"agree": 6, "disagree": 0}, "on_each_pair's_order": {"agree": 13, "disagree": 0, "too_close_to_tell": 2}}, "all methods": {"on_each_member's_sign": {"agree": 6, "disagree": 0}, "on_each_pair's_order": {"agree": 10, "disagree": 2, "too_close_to_tell": 3}}, "HSE06-D3(BJ) against r²SCAN+rVV10": {"on_each_member's_sign": {"agree": 6, "disagree": 0}, "on_each_pair's_order": {"agree": 13, "disagree": 0, "too_close_to_tell": 2}, "mean_difference": 0.24, "mean_absolute_difference_as_percent_of_the_mean_size": 40.7, "mean_absolute_difference_in_changes_between_members_as_percent_of_their_mean_size": 29.4}, "rev-vdW-DF2 against r²SCAN+rVV10": {"on_each_member's_sign": {"agree": 6, "disagree": 0}, "on_each_pair's_order": {"agree": 13, "disagree": 0, "too_close_to_tell": 2}, "mean_difference": -0.0533, "mean_absolute_difference_as_percent_of_the_mean_size": 9.0, "mean_absolute_difference_in_changes_between_members_as_percent_of_their_mean_size": 19.3}, "RPBE against r²SCAN+rVV10": {"on_each_member's_sign": {"agree": 6, "disagree": 0}, "on_each_pair's_order": {"agree": 10, "disagree": 2, "too_close_to_tell": 3}, "mean_difference": 0.155, "mean_absolute_difference_as_percent_of_the_mean_size": 33.1, "mean_absolute_difference_in_changes_between_members_as_percent_of_their_mean_size": 141.6}}}, {"quantity": "the saddle's energy from the gas, in eV", "methods_and_checks": [{"for": ["amorphous SiO₂ with 1.4 free OH per nm²"], "about": "A model of a step in thermal atomic layer etching. Materials and reagents are varied systematically, so this pair needn't be a known or workable etch. A star marks what is bound to the surface. Each gas is the one written molecule, though some would condense or form dimers, as those of Al and Ga do strongly. Plane-wave PAW DFT on slabs in the DFT code, with no zero-point terms. A learned potential proposed the structures, r²SCAN+rVV10 converged them, and any other method is a single point on those. This sort of step hasn't been checked against measurements on surfaces. RPBE has no dispersion term, so can put a state that dispersion binds, as it does a large adsorbed molecule, far too high. The methods' agreement is therefore also counted without it. A value “on a cluster” is a hybrid's on the slab, corrected to the named method on a cluster that is cut from it, and so isn't independent of that hybrid's. A search with twice the effort and another seed led DFT to a highest saddle or a product over 0.1 eV lower in 8 of 28 repeated cases (by up to 1.19 eV), and to another sort of outcome in 3. On bare oxides alone, it found a lower one in 4 of 7. Products in which the halogen has also taken the site of one of the surface's O weren't sought, so the series leave out the few that turned up. "}, {"for": ["bare CaO(100)", "bare MgO(100)", "bare NiO(100)", "bare amorphous Al₂O₃", "bare amorphous HfO₂", "bare anatase TiO₂(101)", "bare bixbyite In₂O₃(111)", "bare bixbyite Sc₂O₃(111)", "bare bixbyite Y₂O₃(111)", "bare monoclinic HfO₂(-111)", "bare monoclinic WO₃(001)", "bare monoclinic ZrO₂(-111)", "bare rutile SnO₂(110)", "bare rutile TiO₂(110)", "bare wurtzite ZnO(10-10)", "bare α-Al₂O₃(0001)", "bare α-MoO₃(010)", "bare β-Ga₂O₃(010)"], "about": "A model of a step in thermal atomic layer etching. Materials and reagents are varied systematically, so this pair needn't be a known or workable etch. A star marks what is bound to the surface. Each gas is the one written molecule, though some would condense or form dimers, as those of Al and Ga do strongly. Plane-wave PAW DFT on slabs in the DFT code, with no zero-point terms. A learned potential proposed the structures, r²SCAN+rVV10 converged them, and any other method is a single point on those. This sort of step hasn't been checked against measurements on surfaces. RPBE has no dispersion term, so can put a state that dispersion binds, as it does a large adsorbed molecule, far too high. The methods' agreement is therefore also counted without it. A search with twice the effort and another seed led DFT to a highest saddle or a product over 0.1 eV lower in 8 of 28 repeated cases (by up to 1.19 eV), and to another sort of outcome in 3. On bare oxides alone, it found a lower one in 4 of 7. Products in which the halogen has also taken the site of one of the surface's O weren't sought, so the series leave out the few that turned up. "}], "members": [{"member": "amorphous SiO₂ with 1.4 free OH per nm²", "note": "O* + CCl₄ → O–CCl₃* + Cl*. C goes to a bridging O of the same Si atom. The reacting Si is in a strained three-membered ring, so it's probably more reactive than most of a silica surface. It's on the prepared surface, which can rebuild to a lower form. Its path's highest saddle is another motion's."}, {"member": "bare CaO(100)", "note": "O* + CCl₄ → O–CCl₃* + Cl*. C goes to a bridging O of the same Ca atom. No path was found."}, {"member": "bare MgO(100)", "note": "O* + CCl₄ → O–CCl₃* + Cl*. C goes to a bridging O of the same Mg atom. On its way CCl₃ is held as a cation, with a Bader charge of +0.4. The ligand lands beside the reacting atom. The gap all but closes on the way. Its path's highest saddle is another motion's."}, {"member": "bare NiO(100)", "note": "No reliable value was found."}, {"member": "bare amorphous Al₂O₃", "note": "O* + CCl₄ → O–CCl₃* + Cl*. C goes to a bridging O of the same Al atom. On its way CCl₃ is held as a cation, with a Bader charge of +0.7. Its own record lists a doubt. ", "r²SCAN+rVV10": -0.17, "HSE06-D3(BJ)": 0.01, "rev-vdW-DF2": -0.12, "RPBE": 0.63}, {"member": "bare amorphous HfO₂", "note": "O* + CCl₄ → O–CCl₃* + Cl*. C goes to a bridging O of the same Hf atom. On its way CCl₃ is held as a cation, with a Bader charge of +0.6. Its own record lists a doubt.", "r²SCAN+rVV10": -0.27, "HSE06-D3(BJ)": -0.12, "rev-vdW-DF2": -0.1, "RPBE": 1.15}, {"member": "bare anatase TiO₂(101)", "note": "O* + CCl₄ → O–CCl₃* + Cl*. C goes to a bridging O of the same Ti atom. On its way CCl₃ is held as a cation, with a Bader charge of +0.7. Its path's highest saddle is another motion's."}, {"member": "bare bixbyite In₂O₃(111)", "note": "O* + CCl₄ → O–CCl₃* + Cl*. C goes to a bridging O of the same In atom. The ligand lands beside the reacting atom. Its own record lists a doubt.", "r²SCAN+rVV10": -0.25, "HSE06-D3(BJ)": 0.03, "rev-vdW-DF2": -0.11, "RPBE": 0.75}, {"member": "bare bixbyite Sc₂O₃(111)", "note": "O* + CCl₄ → O–CCl₃* + Cl*. C goes to a bridging O of the same Sc atom. The ligand lands beside the reacting atom. No path was found."}, {"member": "bare bixbyite Y₂O₃(111)", "note": "O* + CCl₄ → O–CCl₃* + Cl*. C goes to a bridging O of the same Y atom. On its way CCl₃ is held as a cation, with a Bader charge of +0.5. The ligand lands beside the reacting atom. Its own record lists a doubt.", "r²SCAN+rVV10": -0.48, "HSE06-D3(BJ)": -0.27, "rev-vdW-DF2": -0.4, "RPBE": 0.41}, {"member": "bare monoclinic HfO₂(-111)", "note": "O* + CCl₄ → O–CCl₃* + Cl*. C goes to a bridging O of the same Hf atom. On its way CCl₃ is held as a cation, with a Bader charge of +0.6. The ligand lands beside the reacting atom. Its barrier is a neighbouring atom's."}, {"member": "bare monoclinic WO₃(001)", "note": "O* + CCl₄ → O–CCl₃* + Cl*. C goes to a terminal O that isn't bonded to that W atom. On its way CCl₃ is held as a cation, with a Bader charge of +0.8. Its path's highest saddle is another motion's."}, {"member": "bare monoclinic ZrO₂(-111)", "note": "O* + CCl₄ → O–CCl₃* + Cl*. C goes to a bridging O of the same Zr atom. On its way CCl₃ is held as a cation, with a Bader charge of +0.6. The ligand lands beside the reacting atom. Its barrier is a neighbouring atom's."}, {"member": "bare rutile SnO₂(110)", "note": "O* + CCl₄ → O–CCl₃* + Cl*. C goes to a bridging O that isn't bonded to that Sn atom. On its way CCl₃ is held as a cation, with a Bader charge of +0.8. Other bonds have also changed by the path's end. Its path's highest saddle is another motion's."}, {"member": "bare rutile TiO₂(110)", "note": "O* + CCl₄ → O–CCl₃* + Cl*. C goes to a bridging O that isn't bonded to that Ti atom. Other bonds have also changed by the path's end. Its path's highest saddle is another motion's."}, {"member": "bare wurtzite ZnO(10-10)", "note": "O* + CCl₄ → O–CCl₃* + Cl*. C goes to a bridging O of the same Zn atom. Other bonds have also changed by the path's end. Its own record lists a doubt.", "r²SCAN+rVV10": -0.02, "HSE06-D3(BJ)": 0.32, "rev-vdW-DF2": 0.09, "RPBE": 0.92}, {"member": "bare α-Al₂O₃(0001)", "note": "O* + CCl₄ → O–CCl₃* + Cl*. C goes to a bridging O that isn't bonded to that Al atom. On its way CCl₃ is held as a cation, with a Bader charge of +0.8. Other bonds have also changed by the path's end. Its path's highest saddle is another motion's."}, {"member": "bare α-MoO₃(010)", "note": "O* + CCl₄ → O–CCl₃* + Cl*. C goes to a terminal O that isn't bonded to that Mo atom. No path was found."}, {"member": "bare β-Ga₂O₃(010)", "note": "O* + CCl₄ → O–CCl₃* + Cl*. C goes to a bridging O of the same Ga atom. On its way CCl₃ is held as a cation, with a Bader charge of +0.6. It's on the prepared surface, which can rebuild to a lower form. The gap all but closes on the way. Its own record lists a doubt.", "r²SCAN+rVV10": -0.49, "HSE06-D3(BJ)": -0.24, "rev-vdW-DF2": -0.32, "RPBE": 0.61}], "agreement": {"margin": 0.03, "all methods but RPBE": {"on_each_member's_sign": {"agree": 3, "disagree": 0, "too_close_to_tell": 3}, "on_each_pair's_order": {"agree": 11, "disagree": 0, "too_close_to_tell": 4}}, "all methods": {"on_each_member's_sign": {"agree": 0, "disagree": 5, "too_close_to_tell": 1}, "on_each_pair's_order": {"agree": 9, "disagree": 4, "too_close_to_tell": 2}}, "HSE06-D3(BJ) against r²SCAN+rVV10": {"on_each_member's_sign": {"agree": 3, "disagree": 0, "too_close_to_tell": 3}, "on_each_pair's_order": {"agree": 12, "disagree": 0, "too_close_to_tell": 3}, "mean_difference": 0.235, "mean_absolute_difference_as_percent_of_the_mean_size": 83.9, "mean_absolute_difference_in_changes_between_members_as_percent_of_their_mean_size": 39.1}, "rev-vdW-DF2 against r²SCAN+rVV10": {"on_each_member's_sign": {"agree": 5, "disagree": 0, "too_close_to_tell": 1}, "on_each_pair's_order": {"agree": 11, "disagree": 0, "too_close_to_tell": 4}, "mean_difference": 0.12, "mean_absolute_difference_as_percent_of_the_mean_size": 42.9, "mean_absolute_difference_in_changes_between_members_as_percent_of_their_mean_size": 27.3}, "RPBE against r²SCAN+rVV10": {"on_each_member's_sign": {"agree": 0, "disagree": 5, "too_close_to_tell": 1}, "on_each_pair's_order": {"agree": 9, "disagree": 3, "too_close_to_tell": 3}, "mean_difference": 1.03, "mean_absolute_difference_as_percent_of_the_mean_size": 366.1, "mean_absolute_difference_in_changes_between_members_as_percent_of_their_mean_size": 114.8}}}, {"quantity": "the adsorption energy, in eV", "methods_and_checks": [{"for": ["amorphous SiO₂ with 1.4 free OH per nm²"], "about": "A model of a step in thermal atomic layer etching. Materials and reagents are varied systematically, so this pair needn't be a known or workable etch. A star marks what is bound to the surface. Each gas is the one written molecule, though some would condense or form dimers, as those of Al and Ga do strongly. Plane-wave PAW DFT on slabs in the DFT code, with no zero-point terms. A learned potential proposed the structures, r²SCAN+rVV10 converged them, and any other method is a single point on those. This sort of step hasn't been checked against measurements on surfaces. RPBE has no dispersion term, so can put a state that dispersion binds, as it does a large adsorbed molecule, far too high. The methods' agreement is therefore also counted without it. A value “on a cluster” is a hybrid's on the slab, corrected to the named method on a cluster that is cut from it, and so isn't independent of that hybrid's. A search with twice the effort and another seed led DFT to a highest saddle or a product over 0.1 eV lower in 8 of 28 repeated cases (by up to 1.19 eV), and to another sort of outcome in 3. On bare oxides alone, it found a lower one in 4 of 7. Products in which the halogen has also taken the site of one of the surface's O weren't sought, so the series leave out the few that turned up. "}, {"for": ["bare MgO(100)", "bare NiO(100)", "bare amorphous Al₂O₃", "bare amorphous HfO₂", "bare anatase TiO₂(101)", "bare bixbyite In₂O₃(111)", "bare bixbyite Sc₂O₃(111)", "bare bixbyite Y₂O₃(111)", "bare monoclinic HfO₂(-111)", "bare monoclinic WO₃(001)", "bare monoclinic ZrO₂(-111)", "bare rutile SnO₂(110)", "bare rutile TiO₂(110)", "bare wurtzite ZnO(10-10)", "bare α-Al₂O₃(0001)", "bare α-MoO₃(010)", "bare β-Ga₂O₃(010)"], "about": "A model of a step in thermal atomic layer etching. Materials and reagents are varied systematically, so this pair needn't be a known or workable etch. A star marks what is bound to the surface. Each gas is the one written molecule, though some would condense or form dimers, as those of Al and Ga do strongly. Plane-wave PAW DFT on slabs in the DFT code, with no zero-point terms. A learned potential proposed the structures, r²SCAN+rVV10 converged them, and any other method is a single point on those. This sort of step hasn't been checked against measurements on surfaces. RPBE has no dispersion term, so can put a state that dispersion binds, as it does a large adsorbed molecule, far too high. The methods' agreement is therefore also counted without it. A search with twice the effort and another seed led DFT to a highest saddle or a product over 0.1 eV lower in 8 of 28 repeated cases (by up to 1.19 eV), and to another sort of outcome in 3. On bare oxides alone, it found a lower one in 4 of 7. Products in which the halogen has also taken the site of one of the surface's O weren't sought, so the series leave out the few that turned up. "}], "members": [{"member": "amorphous SiO₂ with 1.4 free OH per nm²", "note": "O* + CCl₄ → O–CCl₃* + Cl*. The reacting Si is in a strained three-membered ring, so it's probably more reactive than most of a silica surface. It's on the prepared surface, which can rebuild to a lower form. Its own record lists a doubt.", "r²SCAN+rVV10": -0.56, "CCSD(T) on a cluster": -0.61, "HSE06-D3(BJ)": -0.62, "rev-vdW-DF2": -0.48, "RPBE": 0.35, "ωB97M-V on a cluster": -0.61}, {"member": "bare MgO(100)", "note": "O* + CCl₄ → O–CCl₃* + Cl*. The ligand lands beside the reacting atom. The gap all but closes on the way. Its own record lists a doubt.", "r²SCAN+rVV10": -0.52, "HSE06-D3(BJ)": -0.69, "rev-vdW-DF2": -0.4, "RPBE": 0.28}, {"member": "bare NiO(100)", "note": "O* + CCl₄ → O–CCl₃* + Cl*. The gap all but closes on the way. HSE06-D3(BJ) is less sure here. Its own record lists a doubt.", "r²SCAN+rVV10": -0.86, "HSE06-D3(BJ)": -0.74, "rev-vdW-DF2": -0.69, "RPBE": 0.4}, {"member": "bare amorphous Al₂O₃", "note": "O* + CCl₄ → O–CCl₃* + Cl*. Its own record lists a doubt.", "r²SCAN+rVV10": -0.67, "HSE06-D3(BJ)": -0.72, "rev-vdW-DF2": -0.57, "RPBE": 0.32}, {"member": "bare amorphous HfO₂", "note": "O* + CCl₄ → O–CCl₃* + Cl*. Its own record lists a doubt.", "r²SCAN+rVV10": -0.91, "HSE06-D3(BJ)": -0.98, "rev-vdW-DF2": -0.72, "RPBE": 0.36}, {"member": "bare anatase TiO₂(101)", "note": "O* + CCl₄ → O–CCl₃* + Cl*. Its own record lists a doubt.", "r²SCAN+rVV10": -0.6, "HSE06-D3(BJ)": -0.67, "rev-vdW-DF2": -0.46, "RPBE": 0.37}, {"member": "bare bixbyite In₂O₃(111)", "note": "O* + CCl₄ → O–CCl₃* + Cl*. The ligand lands beside the reacting atom. Its own record lists a doubt.", "r²SCAN+rVV10": -0.89, "HSE06-D3(BJ)": -0.86, "rev-vdW-DF2": -0.66, "RPBE": 0.28}, {"member": "bare bixbyite Sc₂O₃(111)", "note": "O* + CCl₄ → O–CCl₃* + Cl*. The ligand lands beside the reacting atom.", "r²SCAN+rVV10": -0.94, "HSE06-D3(BJ)": -1.0, "rev-vdW-DF2": -0.76, "RPBE": 0.23, "ωB97M-V": -0.9}, {"member": "bare bixbyite Y₂O₃(111)", "note": "O* + CCl₄ → O–CCl₃* + Cl*. The ligand lands beside the reacting atom. Its own record lists a doubt.", "r²SCAN+rVV10": -1.01, "HSE06-D3(BJ)": -1.03, "rev-vdW-DF2": -0.86, "RPBE": 0.06}, {"member": "bare monoclinic HfO₂(-111)", "note": "O* + CCl₄ → O–CCl₃* + Cl*. The ligand lands beside the reacting atom. Its own record lists a doubt.", "r²SCAN+rVV10": -0.85, "HSE06-D3(BJ)": -0.87, "rev-vdW-DF2": -0.66, "RPBE": 0.38}, {"member": "bare monoclinic WO₃(001)", "note": "O* + CCl₄ → O–CCl₃* + Cl*. HSE06-D3(BJ) is less sure here. Its own record lists a doubt.", "r²SCAN+rVV10": -0.57, "HSE06-D3(BJ)": -0.6, "rev-vdW-DF2": -0.41, "RPBE": 0.52}, {"member": "bare monoclinic ZrO₂(-111)", "note": "O* + CCl₄ → O–CCl₃* + Cl*. The ligand lands beside the reacting atom. Its own record lists a doubt.", "r²SCAN+rVV10": -0.81, "HSE06-D3(BJ)": -0.88, "rev-vdW-DF2": -0.65, "RPBE": 0.35}, {"member": "bare rutile SnO₂(110)", "note": "O* + CCl₄ → O–CCl₃* + Cl*. Its own record lists a doubt.", "r²SCAN+rVV10": -0.94, "HSE06-D3(BJ)": -0.93, "rev-vdW-DF2": -0.72, "RPBE": 0.36}, {"member": "bare rutile TiO₂(110)", "note": "O* + CCl₄ → O–CCl₃* + Cl*. Its own record lists a doubt.", "r²SCAN+rVV10": -0.73, "HSE06-D3(BJ)": -0.82, "rev-vdW-DF2": -0.58, "RPBE": 0.44}, {"member": "bare wurtzite ZnO(10-10)", "note": "O* + CCl₄ → O–CCl₃* + Cl*. Its own record lists a doubt.", "r²SCAN+rVV10": -0.82, "HSE06-D3(BJ)": -0.79, "rev-vdW-DF2": -0.65, "RPBE": 0.17}, {"member": "bare α-Al₂O₃(0001)", "note": "O* + CCl₄ → O–CCl₃* + Cl*. Its own record lists a doubt.", "r²SCAN+rVV10": -0.74, "HSE06-D3(BJ)": -0.84, "rev-vdW-DF2": -0.63, "RPBE": 0.1}, {"member": "bare α-MoO₃(010)", "note": "O* + CCl₄ → O–CCl₃* + Cl*. HSE06-D3(BJ) is less sure here. Its own record lists a doubt.", "r²SCAN+rVV10": -0.29, "HSE06-D3(BJ)": -0.33, "rev-vdW-DF2": -0.22, "RPBE": 0.21, "ωB97M-V": -0.3}, {"member": "bare β-Ga₂O₃(010)", "note": "O* + CCl₄ → O–CCl₃* + Cl*. It's on the prepared surface, which can rebuild to a lower form. The gap all but closes on the way. Its own record lists a doubt.", "r²SCAN+rVV10": -0.92, "HSE06-D3(BJ)": -0.86, "rev-vdW-DF2": -0.71, "RPBE": 0.27}], "agreement": {"margin": 0.03, "all methods but CCSD(T) on a cluster and RPBE and ωB97M-V on a cluster": {"on_each_member's_sign": {"agree": 18, "disagree": 0}, "on_each_pair's_order": {"agree": 111, "disagree": 7, "too_close_to_tell": 35}}, "all methods": {"on_each_member's_sign": {"agree": 0, "disagree": 18}, "on_each_pair's_order": {"agree": 60, "disagree": 54, "too_close_to_tell": 39}}, "HSE06-D3(BJ) against r²SCAN+rVV10": {"on_each_member's_sign": {"agree": 18, "disagree": 0}, "on_each_pair's_order": {"agree": 118, "disagree": 7, "too_close_to_tell": 28}, "mean_difference": -0.0333, "mean_absolute_difference_as_percent_of_the_mean_size": 8.1, "mean_absolute_difference_in_changes_between_members_as_percent_of_their_mean_size": 34.8}, "rev-vdW-DF2 against r²SCAN+rVV10": {"on_each_member's_sign": {"agree": 18, "disagree": 0}, "on_each_pair's_order": {"agree": 124, "disagree": 0, "too_close_to_tell": 29}, "mean_difference": 0.156, "mean_absolute_difference_as_percent_of_the_mean_size": 20.5, "mean_absolute_difference_in_changes_between_members_as_percent_of_their_mean_size": 25.1}, "ωB97M-V against r²SCAN+rVV10": {"on_each_member's_sign": {"agree": 2, "disagree": 0}, "on_each_pair's_order": {"agree": 1, "disagree": 0}, "mean_difference": 0.015, "mean_absolute_difference_as_percent_of_the_mean_size": 4.1, "mean_absolute_difference_in_changes_between_members_as_percent_of_their_mean_size": 7.7}, "RPBE against r²SCAN+rVV10": {"on_each_member's_sign": {"agree": 0, "disagree": 18}, "on_each_pair's_order": {"agree": 70, "disagree": 48, "too_close_to_tell": 35}, "mean_difference": 1.06, "mean_absolute_difference_as_percent_of_the_mean_size": 140.0, "mean_absolute_difference_in_changes_between_members_as_percent_of_their_mean_size": 104.6}}}, {"quantity": "the reaction energy, in eV", "methods_and_checks": [{"for": ["amorphous SiO₂ with 1.4 free OH per nm²"], "about": "A model of a step in thermal atomic layer etching. Materials and reagents are varied systematically, so this pair needn't be a known or workable etch. A star marks what is bound to the surface. Each gas is the one written molecule, though some would condense or form dimers, as those of Al and Ga do strongly. Plane-wave PAW DFT on slabs in the DFT code, with no zero-point terms. A learned potential proposed the structures, r²SCAN+rVV10 converged them, and any other method is a single point on those. This sort of step hasn't been checked against measurements on surfaces. RPBE has no dispersion term, so can put a state that dispersion binds, as it does a large adsorbed molecule, far too high. The methods' agreement is therefore also counted without it. A value “on a cluster” is a hybrid's on the slab, corrected to the named method on a cluster that is cut from it, and so isn't independent of that hybrid's. A search with twice the effort and another seed led DFT to a highest saddle or a product over 0.1 eV lower in 8 of 28 repeated cases (by up to 1.19 eV), and to another sort of outcome in 3. On bare oxides alone, it found a lower one in 4 of 7. Products in which the halogen has also taken the site of one of the surface's O weren't sought, so the series leave out the few that turned up. "}, {"for": ["bare CaO(100)", "bare MgO(100)", "bare NiO(100)", "bare amorphous Al₂O₃", "bare amorphous HfO₂", "bare anatase TiO₂(101)", "bare bixbyite In₂O₃(111)", "bare bixbyite Sc₂O₃(111)", "bare bixbyite Y₂O₃(111)", "bare monoclinic HfO₂(-111)", "bare monoclinic WO₃(001)", "bare monoclinic ZrO₂(-111)", "bare rutile SnO₂(110)", "bare rutile TiO₂(110)", "bare wurtzite ZnO(10-10)", "bare α-Al₂O₃(0001)", "bare α-MoO₃(010)", "bare β-Ga₂O₃(010)"], "about": "A model of a step in thermal atomic layer etching. Materials and reagents are varied systematically, so this pair needn't be a known or workable etch. A star marks what is bound to the surface. Each gas is the one written molecule, though some would condense or form dimers, as those of Al and Ga do strongly. Plane-wave PAW DFT on slabs in the DFT code, with no zero-point terms. A learned potential proposed the structures, r²SCAN+rVV10 converged them, and any other method is a single point on those. This sort of step hasn't been checked against measurements on surfaces. RPBE has no dispersion term, so can put a state that dispersion binds, as it does a large adsorbed molecule, far too high. The methods' agreement is therefore also counted without it. A search with twice the effort and another seed led DFT to a highest saddle or a product over 0.1 eV lower in 8 of 28 repeated cases (by up to 1.19 eV), and to another sort of outcome in 3. On bare oxides alone, it found a lower one in 4 of 7. Products in which the halogen has also taken the site of one of the surface's O weren't sought, so the series leave out the few that turned up. "}], "members": [{"member": "amorphous SiO₂ with 1.4 free OH per nm²", "note": "O* + CCl₄ → O–CCl₃* + Cl*. The reacting Si is in a strained three-membered ring, so it's probably more reactive than most of a silica surface. It's on the prepared surface, which can rebuild to a lower form. It's to the product of this one path. Its own record lists a doubt.", "r²SCAN+rVV10": -1.75, "CCSD(T) on a cluster": -1.64, "HSE06-D3(BJ)": -1.78, "rev-vdW-DF2": -1.4, "RPBE": -0.4, "ωB97M-V on a cluster": -1.73}, {"member": "bare CaO(100)", "note": "O* + CCl₄ → O–CCl₃* + Cl*.", "r²SCAN+rVV10": -2.93, "HSE06-D3(BJ)": -3.15, "rev-vdW-DF2": -2.59, "RPBE": -1.93, "ωB97M-V": -2.76}, {"member": "bare MgO(100)", "note": "O* + CCl₄ → O–CCl₃* + Cl*. The ligand lands beside the reacting atom. The gap all but closes on the way. Its own record lists a doubt.", "r²SCAN+rVV10": -1.5, "HSE06-D3(BJ)": -1.73, "rev-vdW-DF2": -1.21, "RPBE": -0.36}, {"member": "bare NiO(100)", "note": "No reliable value was found."}, {"member": "bare amorphous Al₂O₃", "note": "O* + CCl₄ → O–CCl₃* + Cl*. It's to the lowest product that was found, and not the path's own. In that product the ligand is mainly on another metal atom than the reacting one. Its own record lists a doubt.", "r²SCAN+rVV10": -3.22, "HSE06-D3(BJ)": -3.27, "rev-vdW-DF2": -2.96, "RPBE": -2.02}, {"member": "bare amorphous HfO₂", "note": "O* + CCl₄ → O–CCl₃* + Cl*. In its product 2 of the slab's own bonds to O have also parted. It's to the lowest product that was found, and not the path's own. In that product the ligand is mainly on another metal atom than the reacting one. Its own record lists a doubt.", "r²SCAN+rVV10": -3.47, "HSE06-D3(BJ)": -3.57, "rev-vdW-DF2": -3.01, "RPBE": -1.89}, {"member": "bare anatase TiO₂(101)", "note": "O* + CCl₄ → O–CCl₃* + Cl*. Its own record lists a doubt.", "r²SCAN+rVV10": -1.72, "HSE06-D3(BJ)": -1.71, "rev-vdW-DF2": -1.38, "RPBE": -0.13}, {"member": "bare bixbyite In₂O₃(111)", "note": "O* + CCl₄ → O–CCl₃* + Cl*. It's to the lowest product that was found, and not the path's own. In that product the ligand is mainly on another metal atom than the reacting one. Its own record lists a doubt.", "r²SCAN+rVV10": -3.33, "HSE06-D3(BJ)": -3.38, "rev-vdW-DF2": -2.8, "RPBE": -1.58}, {"member": "bare bixbyite Sc₂O₃(111)", "note": "O* + CCl₄ → O–CCl₃* + Cl*. The ligand lands beside the reacting atom.", "r²SCAN+rVV10": -3.39, "HSE06-D3(BJ)": -3.51, "rev-vdW-DF2": -2.96, "RPBE": -1.84, "ωB97M-V": -3.4}, {"member": "bare bixbyite Y₂O₃(111)", "note": "O* + CCl₄ → O–CCl₃* + Cl*. The ligand lands beside the reacting atom. Its own record lists a doubt.", "r²SCAN+rVV10": -4.3, "HSE06-D3(BJ)": -4.39, "rev-vdW-DF2": -3.84, "RPBE": -2.78}, {"member": "bare monoclinic HfO₂(-111)", "note": "O* + CCl₄ → O–CCl₃* + Cl*. It's to the lowest product that was found, and not the path's own. In that product the ligand is mainly on another metal atom than the reacting one. Its own record lists a doubt.", "r²SCAN+rVV10": -3.32, "HSE06-D3(BJ)": -3.34, "rev-vdW-DF2": -2.81, "RPBE": -1.33}, {"member": "bare monoclinic WO₃(001)", "note": "O* + CCl₄ → O–CCl₃* + Cl*. HSE06-D3(BJ) is less sure here. It's to the lowest product that was found, and not the path's own. Its own record lists a doubt.", "r²SCAN+rVV10": -1.08, "HSE06-D3(BJ)": -0.71, "rev-vdW-DF2": -0.77, "RPBE": 0.81}, {"member": "bare monoclinic ZrO₂(-111)", "note": "O* + CCl₄ → O–CCl₃* + Cl*. It's to the lowest product that was found, and not the path's own. In that product the ligand is mainly on another metal atom than the reacting one. Its own record lists a doubt.", "r²SCAN+rVV10": -3.32, "HSE06-D3(BJ)": -3.38, "rev-vdW-DF2": -2.86, "RPBE": -1.36}, {"member": "bare rutile SnO₂(110)", "note": "O* + CCl₄ → O–CCl₃* + Cl*. It's to the lowest product that was found, and not the path's own. Its own record lists a doubt.", "r²SCAN+rVV10": -2.59, "HSE06-D3(BJ)": -2.7, "rev-vdW-DF2": -2.15, "RPBE": -1.0}, {"member": "bare rutile TiO₂(110)", "note": "O* + CCl₄ → O–CCl₃* + Cl*. Other bonds changed too, so its value isn't this step's."}, {"member": "bare wurtzite ZnO(10-10)", "note": "O* + CCl₄ → O–CCl₃* + Cl*. Other bonds changed too, so its value isn't this step's."}, {"member": "bare α-Al₂O₃(0001)", "note": "O* + CCl₄ → O–CCl₃* + Cl*. Other bonds changed too, so its value isn't this step's."}, {"member": "bare α-MoO₃(010)", "note": "O* + CCl₄ → O–CCl₃* + Cl*. HSE06-D3(BJ) is less sure here. Its own record lists a doubt.", "r²SCAN+rVV10": 0.31, "HSE06-D3(BJ)": 0.27, "rev-vdW-DF2": 0.49, "RPBE": 1.61, "ωB97M-V": 0.48}, {"member": "bare β-Ga₂O₃(010)", "note": "O* + CCl₄ → O–CCl₃* + Cl*. In its product 2 of the slab's own bonds to O have also parted. It's on the prepared surface, which can rebuild to a lower form. The gap all but closes on the way. It's to the product of this one path. Its own record lists a doubt.", "r²SCAN+rVV10": -2.99, "HSE06-D3(BJ)": -3.12, "rev-vdW-DF2": -2.71, "RPBE": -2.12}], "agreement": {"margin": 0.03, "all methods but CCSD(T) on a cluster and RPBE and ωB97M-V on a cluster": {"on_each_member's_sign": {"agree": 15, "disagree": 0}, "on_each_pair's_order": {"agree": 95, "disagree": 3, "too_close_to_tell": 7}}, "all methods": {"on_each_member's_sign": {"agree": 14, "disagree": 1}, "on_each_pair's_order": {"agree": 83, "disagree": 18, "too_close_to_tell": 4}}, "HSE06-D3(BJ) against r²SCAN+rVV10": {"on_each_member's_sign": {"agree": 15, "disagree": 0}, "on_each_pair's_order": {"agree": 99, "disagree": 0, "too_close_to_tell": 6}, "mean_difference": -0.058, "mean_absolute_difference_as_percent_of_the_mean_size": 4.2, "mean_absolute_difference_in_changes_between_members_as_percent_of_their_mean_size": 9.9}, "rev-vdW-DF2 against r²SCAN+rVV10": {"on_each_member's_sign": {"agree": 15, "disagree": 0}, "on_each_pair's_order": {"agree": 97, "disagree": 3, "too_close_to_tell": 5}, "mean_difference": 0.376, "mean_absolute_difference_as_percent_of_the_mean_size": 14.4, "mean_absolute_difference_in_changes_between_members_as_percent_of_their_mean_size": 9.1}, "ωB97M-V against r²SCAN+rVV10": {"on_each_member's_sign": {"agree": 3, "disagree": 0}, "on_each_pair's_order": {"agree": 3, "disagree": 0}, "mean_difference": 0.11, "mean_absolute_difference_as_percent_of_the_mean_size": 5.3, "mean_absolute_difference_in_changes_between_members_as_percent_of_their_mean_size": 4.9}, "RPBE against r²SCAN+rVV10": {"on_each_member's_sign": {"agree": 14, "disagree": 1}, "on_each_pair's_order": {"agree": 84, "disagree": 17, "too_close_to_tell": 4}, "mean_difference": 1.49, "mean_absolute_difference_as_percent_of_the_mean_size": 56.8, "mean_absolute_difference_in_changes_between_members_as_percent_of_their_mean_size": 30.4}}}]}